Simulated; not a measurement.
{"formula": "Ac2CrO6", "space_group": "C2/c", "property": "band gap", "method": {"name": "HSE06, without phonons or spin–orbit coupling, but for the values that name the coupling", "program": "dft", "known_error": "We have no test on chromates, and in our tests on 35 oxides of other early transition metals with wide gaps, HSE06 lay 1.0 eV above the measured edge of absorption on average."}, "notes": ["The chromate ion also absorbs light below this gap, by an excitation within the ion, so the gap is no edge of absorption.", "HSE06's band edges were sought on its k-mesh, at points where the ground state's bands lie at or near their edges, and where its own levels pointed to a narrower gap. So a place that symmetry doesn't fix is usually taken from those bands, and is only rough.", "The change that spin–orbit coupling makes to the gap is from HSE06 made self-consistent with it.", "Coordinates of k are in the reciprocal axes of the conventional cell."], "structure": {"cell": {"a": 15.044, "b": 4.475, "c": 8.673, "beta": 106.89}, "sites": [["Cr", "4e", 0, 0.0433, 0.25], ["Ac", "8f", 0.167, 0.4921, 0.0836], ["O", "8f", 0.0016, 0.2606, 0.4038], ["O", "8f", 0.094, 0.1619, 0.7946], ["O", "8f", 0.245, 0.0162, 0.6223]], "relaxed_in": "r²SCAN", "starting_structure": "a guess, made by putting other elements into another crystal's structure, and relaxing or resizing it with learned potentials"}, "values": {"band_gap_eV": 3.07, "gap_type": "indirect", "valence_top_at": "near k = (0.44, 0.27, −0.32)", "conduction_bottom_at": "zone-boundary point k = (1, 0, 0)", "least_direct_gap_eV": 3.15, "least_direct_gap_at": "zone-boundary point k = (1, 0, 0)", "band_gap_with_spin_orbit_eV": 3.04, "least_direct_gap_with_spin_orbit_eV": 3.1}, "ground_state": {"method": "r²SCAN", "program": "dft", "energy_above_hull_meV_per_atom": 0, "band_gap_eV": 2.02, "band_gap_with_spin_orbit_eV": 1.99, "magnetic_order": "none"}, "run_times": {"this_property": ["HSE06 single point with band energies (18 atoms, 36 k-points, bands at 7 k-points): 30 s on 32 vCPUs (Intel Xeon).", "HSE06 single point with band energies (18 atoms, 16 k-points, bands at 1 k-point): 36 s on 16 vCPUs (Intel Xeon).", "HSE06+SOC single point with band energies (18 atoms, 16 k-points, bands at 1 k-point): 6.0 min on 32 vCPUs (AMD EPYC).", "Together these used 3.6 vCPU-hours."]}}